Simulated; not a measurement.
{"formula": "Ac2Ga2S", "space_group": "R-3m", "property": "Bader charges", "method": {"name": "r²SCAN+rVV10, with Bader's analysis of the density", "program": "our DFT code", "known_error": "In our tests on over 100 crystals, our DFT code's and VASP's mean charges of an element differed by 0.01 e in the median, and by about 0.3 e at most, in perchlorates, where our DFT code's match a calculation with all the electrons."}, "notes": ["A Bader charge is not an oxidation state: in a salt it's usually smaller, and in an alloy it also counts how the atoms share the space.", "Our own script averages the atoms' charges, and gives any maximum of the density on a bond between two like atoms of a non-metal or metalloid to those atoms.", "Electrons between the atoms, as in an electride, count as an atom's unless the density has a maximum there.", "The values leave out spin–orbit coupling."], "values": {"mean_charges_e": {"Ac": 1.67, "Ga": -0.89, "S": -1.56}, "mean_basin_volumes_Å3": {"Ac": 27.1, "Ga": 24.9, "S": 30.6}}, "structure": {"cell": {"a": 4.34, "c": 24.772}, "sites": [["Ac", "6c", 0, 0, 0.4073], ["Ga", "6c", 0, 0, 0.1753], ["S", "3a", 0, 0, 0]], "relaxed_in": "r²SCAN+rVV10", "starting_structure": "a guess, made by putting other elements into another crystal's structure, and relaxing or resizing it with learned potentials"}, "ground_state": {"method": "r²SCAN+rVV10", "program": "our DFT code", "energy_above_hull_meV_per_atom": 0, "magnetic_order": "none"}, "run_times": {"this_property": ["Our DFT code, r²SCAN+rVV10 single point with Bader charges (5 atoms, 722 k-points): 12 s on 4 vCPUs (AMD EPYC)."]}}